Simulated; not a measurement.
{"series": "Local modes of Al_Ga(0) across hosts", "what_changes": "the host", "about": "These values are gathered from the members' own records, and the series may have further members that aren't given here. A pair of members is compared in the methods that have both. The methods disagree on it if two put it in opposite orders, each by more than any stated margin, and it's otherwise too close to tell if one is within that margin. Signs are counted likewise. A percentage is null where the mean size is within the margin. Agreement between methods doesn't show that they're right.", "quantities": [{"quantity": "the harmonic wavenumber of the highest local vibrational mode of the defect's light atoms and their neighbours, in cm⁻¹", "methods_and_checks": ["Plane-wave PAW DFT in VASP, by finite displacements, in cells of 64 to 224 sites. Each method relaxes the defect itself, on one fixed lattice. A mode counts as local only outside the host's phonon bands, so a defect with none may still vibrate faster than one whose mode lies in a gap between them. Another method's value is for the mode that is highest in r²SCAN, though it may not be that method's own highest. It's r²SCAN's value times their ratio, which may be from a smaller cell or fewer k-points. A small v is a vacancy. For modes of heavier atoms, r²SCAN passed a check against 45 measured lines in semiconductors, with none in an oxide. It found no mode for one. Its harmonic values of the rest were 2.0% off on average and 9% at worst, and its changes between defects in one host were 8% off, with the right sign in 269 of the 270 that were over 3%. HSE06 was about 2% off, and PBEsol and RPBE 3 to 4% too low."], "members": [{"member": "crystalline InGaZnO₄, with Ga and Zn ordered in rows", "note": "In r²SCAN it lies 2% above the host's phonon bands, but so near them that the longest longitudinal optical waves, which the cell lacks, may reach it. The light atom with the largest share is Al (25%), which is nearest to O at 1.80 Å and O at 1.82 Å.", "r²SCAN": 714.0, "HSE06": 716.0, "PBEsol": 687.0, "RPBE": 713.0}, {"member": "wurtzite GaN", "note": "In r²SCAN it lies in the gap between the host's phonon bands, from 342 to 538 cm⁻¹. The light atom with the largest share is Al (50%), which is nearest to N at 1.89 Å and N at 1.89 Å.", "r²SCAN": 395.0, "HSE06": 396.0, "PBEsol": 382.0, "RPBE": 386.0}, {"member": "β-Ga₂O₃", "note": "In r²SCAN no such mode was found."}], "agreement": {"margin": 10.0, "all methods": {"on_each_member's_sign": {"agree": 2, "disagree": 0}, "on_each_pair's_order": {"agree": 1, "disagree": 0}}, "HSE06 against r²SCAN": {"on_each_member's_sign": {"agree": 2, "disagree": 0}, "on_each_pair's_order": {"agree": 1, "disagree": 0}, "mean_difference": 1.5, "mean_absolute_difference_as_percent_of_the_mean_size": 0.3, "mean_absolute_difference_in_changes_between_members_as_percent_of_their_mean_size": 0.3}, "PBEsol against r²SCAN": {"on_each_member's_sign": {"agree": 2, "disagree": 0}, "on_each_pair's_order": {"agree": 1, "disagree": 0}, "mean_difference": -20.0, "mean_absolute_difference_as_percent_of_the_mean_size": 3.6, "mean_absolute_difference_in_changes_between_members_as_percent_of_their_mean_size": 4.4}, "RPBE against r²SCAN": {"on_each_member's_sign": {"agree": 2, "disagree": 0}, "on_each_pair's_order": {"agree": 1, "disagree": 0}, "mean_difference": -5.0, "mean_absolute_difference_as_percent_of_the_mean_size": 0.9, "mean_absolute_difference_in_changes_between_members_as_percent_of_their_mean_size": 2.5}}}]}